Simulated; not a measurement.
{"material": "Fm-3m HoS(100) on Cmc2₁ SrBi₂Ta₂O₉(100)", "family": "metals on semiconductors and insulators", "design": {"substrate": "SrBi2Ta2O9", "film": "HoS", "fit": 1}, "method": "One abrupt interface between two stoichiometric slabs in vacuum, at 0 K, with the film strained to the substrate. Indices are on the axes of each space group's standard setting. Each crystal was relaxed beforehand in r²SCAN+rVV10 in VASP. The learned potential PET-MAD ranked its faces and endings, and with D3 chose the arrangement, and but for magnetic metals and some other magnets set the film's thinning and inner displacements and each slab's far face, which DFT holds as they are. r²SCAN+rVV10 in our DFT code (PAW, 480 eV, dipole correction) relaxed up to 6 Å on each side of the interface, and the same atoms of each slab alone, for up to three pairs of endings. The values are those of the pair with the highest work of separation less the cost of its two cuts, which is the potential's less what the bare slabs gain in DFT. Band edges are those of the unstrained bulk crystals in HSE06, plus any spin–orbit shift from r²SCAN in VASP, lined up by the atoms' potentials in each slab's middle, and followed to the interface along any field there.", "check_against_measurements": {"summary": "The barriers were compared with published measurements on 249 pairs, whatever face was measured and with a pair's two barriers related by its measured gap, and were 0.45 eV off for electrons and 0.53 for holes (root mean square), with the largest misses on wide gaps. Their differences between two substrates under one metal beat predicting none, though for electrons only narrowly without the gaps of over 5 eV, but those between two metals on one substrate didn't: they were 0.44 eV off against 0.38, though 70% of those measured at 0.2 eV or more had the right sign. The works were compared with those of 62 pairs, mostly from liquid drops on ceramics or glass and then raised by 28% (the median by which the solid metals' calculated surface energies exceed their liquids' measured surface tensions), and were 0.76 J/m² too high on average, most of all on nitrides, SiC and diamond, and their differences were worse than predicting none (1.04 against 0.54 J/m²). The dipole is unchecked. Where two metals' barriers were calculated to differ by 0.65 eV or more, the measured difference was typically a third of that, so a ranking of metals is the calculation's, and may not hold in real contacts. The 25 electron barriers that were calculated at 0.6 eV or less, with 1.5 eV or more for holes, were 0.5 eV too low on average. About a fifth of the library was added after this comparison: most of its magnets, ordered alloys and semimetals, every crystal of over 24 atoms, and those with Pr, Nd or a noble gas. Eleven electron barriers with those metals, seven of them Cr's, were then 0.77 eV off, or 0.43 without Cr on BN, which was 2.2 eV too low. Three more were stopped unfinished.", "properties": {"electron barrier": {"bar": "missed, with an error in a change of substrate of 0.63 eV, against a bar of 0.40 and 1.31 for predicting no change", "least_change_taken_as_resolved": "0.65 eV"}, "hole barrier": {"bar": "missed, with an error in a change of substrate of 0.80 eV, against a bar of 0.40 and 1.71 for predicting no change", "least_change_taken_as_resolved": "0.8 eV"}}, "failed": {"a barrier's change between two metals on one substrate": "an error of 0.44 eV, against a bar of 0.40 and 0.38 for predicting no change", "work of separation": "an error in a change of 1.04 J/m², against a bar of 0.45 and 0.54 for predicting no change"}}, "warnings": ["The 4f electrons of Ho are held in the core, as for a trivalent atom, by pslibrary's PAW files with an added f projector that was set by agreement with VASP.", "Only those faces of SrBi₂Ta₂O₉ that have small cells were tried, so it may have one of lower energy.", "Nothing tests how far the two crystals would react in time, or whether this interface could be grown. Other faces, endings or oxygen contents can give very different values."], "caution": "Some of these results are doubtful; see the notes after them.", "substrate": {"formula": "SrBi2Ta2O9", "space_group": "Cmc2_1", "lattice_lengths_A": [24.755, 5.533, 5.518], "face": "(100)", "cells_in_the_ending": 1, "outer_planes_before_relaxing": "O₂, Bi₂ at 1.3 Å, O₂ at 2.3 Å (the cut goes through a plane of O₄, and leaves it partly filled, with O₂)", "on_the_relaxed_bare_face": "each element's outermost atom lies at a depth of 0.0 Å for O, 1.1 Å for Bi, 4.2 Å for Ta and 6.3 Å for Sr", "hse06_gap_eV": 3.74, "r2scan_rvv10_gap_without_spin_orbit_coupling_eV": 2.9, "spin_orbit_coupling_included": true, "bare_ionisation_energy_eV": 8.61, "bare_electron_affinity_eV": 4.87}, "film": {"formula": "HoS", "space_group": "Fm-3m", "lattice_lengths_A": [5.457, 5.457, 5.457], "face": "(100)", "cells_in_the_ending": 1, "outer_planes_before_relaxing": "HoS, HoS at 2.7 Å", "on_the_relaxed_bare_face": "each element's outermost atom lies at a depth of 0.0 Å for S and 0.4 Å for Ho", "note": "The lattice lengths are the unstrained crystal's, and the bare levels the strained film's.", "bare_work_function_eV": 2.37}, "fit": "2 cells of HoS(100) on 1 of SrBi₂Ta₂O₉(100), with [010] along [001], in 30.5 Å² and 76 atoms; the film is strained by +1.4% and +1.1% in the plane and −0.1% along its normal", "values": {"electron_barrier_eV": 1.23, "hole_barrier_eV": 2.51, "work_of_separation_J_per_m2": 2.71, "shortest_distance_across_A": 2.14, "interface_dipole_eV": -3.73}, "standard_errors": {}, "definitions": {"electron_barrier_eV": "The substrate's conduction edge less the Fermi level.", "hole_barrier_eV": "The Fermi level less the substrate's valence edge.", "work_of_separation_J_per_m2": "The energy to part the interface into two relaxed slabs, with the film still strained.", "shortest_distance_across_A": "The shortest distance between an atom of the substrate and one of the film.", "interface_dipole_eV": "How far joining raises the film's levels against the substrate's, from where a common vacuum level puts them."}, "search": ["the learned potential PET-MAD, with D3's dispersion, relaxed 32 placings, and has a work of separation of 2.41 J/m² for this one", "SrBi₂Ta₂O₉ ends, before relaxing and in one cell of its face, in O₂, Bi₂ at 1.3 Å, O₂ at 2.3 Å (the cut goes through a plane of O₄, and leaves it partly filled, with O₂)", "HoS ends, before relaxing and in one cell of its face, in HoS, HoS at 2.7 Å", "the potential has no spin, and was given Y in place of Ho"], "other_endings": [], "bonding": "shortest distance across 2.14 Å (Ho–O, the film's atom first); contacts within 1.17 times their covalent radii and 0.7 Å of both atoms' shortest: Ho–O 13.1 per nm² at 2.14–2.15 Å", "structure": {"cell_A": [[5.518, 0.0, 0.0], [0.0, 5.533, 0.0], [0.0, 0.0, 51.84]], "symbols": "O O Bi Bi O O Ta Ta O O O O Sr Sr O O O O O O Ta Ta O O Bi Bi O O O O Bi Bi O O Ta Ta O O O O Sr Sr O O O O Ta Ta O O O O Bi Bi O O Ho S Ho S Ho S Ho S Ho S Ho S Ho S Ho S Ho S Ho S", "substrate_atoms": 56, "positions_from_the_learned_potential_A": [[1.39, 0.34, 6.74], [4.15, 5.21, 6.74], [5.3, 0.95, 7.85], [2.54, 4.6, 7.84], [2.87, 0.78, 9.15], [0.11, 4.76, 9.15], [2.83, 1.35, 10.95], [0.07, 4.18, 10.95], [4.29, 2.71, 10.89], [1.53, 2.82, 10.89], [1.44, 0.04, 11.41], [4.2, 5.49, 11.41], [2.79, 4.14, 13.03], [0.03, 1.39, 13.03], [0.13, 3.92, 13.03], [2.89, 1.61, 13.03], [4.17, 5.45, 14.74], [1.41, 0.08, 14.74], [1.6, 2.88, 15.13], [4.36, 2.65, 15.13], [0.07, 4.16, 15.13], [2.83, 1.37, 15.13], [0.15, 4.5, 16.98], [2.91, 1.03, 16.98], [2.55, 4.32, 17.97], [5.3, 1.22, 17.97], [1.3, 2.82, 19.18], [4.06, 2.71, 19.18], [4.06, 5.48, 19.25], [1.3, 0.05, 19.25], [5.3, 3.98, 20.46], [2.55, 1.55, 20.46], [2.91, 3.8, 21.45], [0.15, 1.73, 21.45], [2.83, 4.14, 23.3], [0.07, 1.39, 23.3], [4.36, 5.42, 23.3], [1.6, 0.12, 23.3], [1.41, 2.85, 23.69], [4.17, 2.68, 23.69], [2.79, 1.37, 25.4], [0.03, 4.16, 25.4], [0.13, 1.16, 25.4], [2.89, 4.38, 25.4], [4.18, 2.71, 27.21], [1.42, 2.82, 27.21], [0.04, 1.37, 27.5], [2.8, 4.16, 27.49], [1.55, 0.08, 27.36], [4.32, 5.45, 27.36], [0.18, 1.27, 29.39], [2.94, 4.26, 29.39], [2.25, 1.31, 30.37], [4.98, 4.23, 30.36], [3.94, 2.76, 31.64], [1.18, 2.77, 31.64], [5.38, 1.38, 44.8], [5.38, 4.15, 45.1], [5.38, 4.15, 42.24], [5.38, 1.38, 42.18], [5.38, 1.38, 39.46], [5.38, 4.15, 39.46], [5.38, 4.16, 36.65], [5.38, 1.39, 36.68], [5.32, 1.54, 32.85], [5.37, 4.23, 34.01], [2.62, 4.15, 44.8], [2.62, 1.38, 45.1], [2.62, 1.38, 42.24], [2.62, 4.15, 42.18], [2.62, 4.15, 39.46], [2.62, 1.38, 39.46], [2.62, 1.36, 36.65], [2.62, 4.13, 36.68], [2.55, 3.99, 32.86], [2.62, 1.29, 34.01]], "relaxed_positions_A": [[1.39, 0.34, 6.74], [4.15, 5.21, 6.74], [5.3, 0.95, 7.85], [2.54, 4.6, 7.84], [2.87, 0.78, 9.15], [0.11, 4.76, 9.15], [2.83, 1.35, 10.95], [0.07, 4.18, 10.95], [4.29, 2.71, 10.89], [1.53, 2.82, 10.89], [1.44, 0.04, 11.41], [4.2, 5.49, 11.41], [2.79, 4.14, 13.03], [0.03, 1.39, 13.03], [0.13, 3.92, 13.03], [2.89, 1.61, 13.03], [4.17, 5.45, 14.74], [1.41, 0.08, 14.74], [1.6, 2.88, 15.13], [4.36, 2.65, 15.13], [0.07, 4.16, 15.13], [2.83, 1.37, 15.13], [0.15, 4.5, 16.98], [2.91, 1.03, 16.98], [2.55, 4.32, 17.97], [5.3, 1.22, 17.97], [1.3, 2.82, 19.18], [4.06, 2.71, 19.18], [4.06, 5.48, 19.25], [1.3, 0.05, 19.25], [5.3, 3.98, 20.46], [2.55, 1.55, 20.46], [2.91, 3.8, 21.45], [0.15, 1.73, 21.45], [2.83, 4.14, 23.3], [0.07, 1.39, 23.3], [4.36, 5.42, 23.3], [1.6, 0.12, 23.3], [1.41, 2.85, 23.69], [4.17, 2.68, 23.69], [2.79, 1.37, 25.4], [0.03, 4.16, 25.4], [0.13, 1.16, 25.4], [2.89, 4.38, 25.4], [4.18, 2.72, 27.22], [1.42, 2.81, 27.22], [0.05, 1.37, 27.5], [2.8, 4.17, 27.5], [1.54, 0.06, 27.34], [4.3, 5.47, 27.34], [0.18, 1.21, 29.39], [2.94, 4.32, 29.39], [2.26, 1.19, 30.39], [5.02, 4.35, 30.39], [3.96, 2.76, 31.63], [1.2, 2.77, 31.63], [5.37, 1.38, 44.81], [5.37, 4.15, 45.11], [5.37, 4.15, 42.25], [5.37, 1.38, 42.19], [5.37, 1.38, 39.47], [5.37, 4.15, 39.47], [5.37, 4.15, 36.58], [5.37, 1.39, 36.76], [5.34, 1.57, 32.76], [5.39, 4.22, 34.03], [2.61, 4.15, 44.81], [2.61, 1.38, 45.11], [2.61, 1.38, 42.25], [2.61, 4.15, 42.19], [2.61, 4.15, 39.47], [2.61, 1.38, 39.47], [2.61, 1.38, 36.58], [2.61, 4.14, 36.76], [2.58, 3.96, 32.76], [2.63, 1.31, 34.03]], "largest_force_eV_per_A": 0.03}, "notes_on_the_results": {"known_limit": "Against measurements of liquid metals on crystals with a gap, this method's works of separation did worse than predicting no change. They are those of ideal, clean faces, and can be many times the measured ones, above all on diamond, SiC and nitrides. Where our DFT code holds a lanthanide's 4f shell in the core, it uses pslibrary's PAW files with an added f projector. That projector was set by agreement with VASP, so a repeat in VASP isn't wholly independent. Our DFT code often warns that a k-mesh, which is shifted off Γ, lacks the crystal's symmetry. For 107 bulk crystals with that warning, the HSE06 gaps were within 0.1 eV of VASP's. Its effect on the slabs is untested. ", "warnings": ["SrBi₂Ta₂O₉'s bare levels, and so the dipole, are those of its partly filled plane, and may be far from a real surface's. So may the line-up, where the crystals hardly bond.", "The joined cell has rearranged, moving an atom of Ho in HoS by 1.3 Å, and another search could end elsewhere."]}, "run_times": ["structure search with the learned potential PET-MAD and D3 (76 atoms): 296 s on 16 vCPUs (AMD EPYC).", "r²SCAN+rVV10 potentials and edges of a bulk crystal in our DFT code (28 atoms): 16 s on 16 vCPUs (AMD EPYC).", "HSE06 band edges of a bulk crystal in our DFT code (28 atoms): 33 s on 60 vCPUs (AMD EPYC).", "r²SCAN+rVV10 relaxation of a slab in our DFT code, 3 runs (20 to 76 atoms): 32 to 193 s each on 16 vCPUs (AMD EPYC).", "r²SCAN+rVV10 single point of a slab in our DFT code, 3 runs (20 to 76 atoms): 10 to 144 s each on 16 vCPUs (AMD EPYC, Intel Xeon)."]}